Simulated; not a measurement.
{"formula": "Sn2PoSe6", "space_group": "C2/m", "property": "band gap", "method": {"name": "HSE06, without phonons or spin–orbit coupling, but for the values that name the coupling", "program": "dft", "known_error": "We have no test against measurement on compounds of Po or At, and in our tests on 56 of Tl, Pb or Bi, HSE06 without spin–orbit coupling missed the measured gap by 0.5 eV on average, and was usually too wide."}, "notes": ["HSE06's band edges were sought on its k-mesh, at points where the ground state's bands lie at or near their edges, and where its own levels pointed to a narrower gap. So a place that symmetry doesn't fix is usually taken from those bands, and is only rough.", "The change that spin–orbit coupling makes to the gap is from HSE06 made self-consistent with it.", "In our tests on 16 gaps under 4 eV, HSE06 with the coupling was 0.2 eV narrower than measured on average, and it can be 1 eV narrower in an ionic crystal.", "Coordinates of k are in the reciprocal axes of the conventional cell.", "The remaining notes are on the crystal's structure and ground state.", "Nearly all the compounds of Po from which the hull is built are copies of like elements' compounds, so a missing competing phase is likelier than usual."], "values": {"band_gap_eV": 1.07, "gap_type": "indirect", "valence_top_at": "near k = (0.96, 0.19, −0.49)", "conduction_bottom_at": "near k = (0, 0.52, 0)", "least_direct_gap_eV": 1.6, "least_direct_gap_at": "near k = (1, 0.44, 0)", "band_gap_with_spin_orbit_eV": 0.89, "least_direct_gap_with_spin_orbit_eV": 1.4}, "structure": {"cell": {"a": 16.764, "b": 3.894, "c": 7.8, "beta": 102.48}, "sites": [["Sn", "4i", 0.3319, 0, 0.6622], ["Po", "2a", 0, 0, 0], ["Se", "4i", 0.1666, 0, 0.5822], ["Se", "4i", 0.175, 0, 0.096], ["Se", "4i", 0.4981, 0, 0.7307]], "relaxed_in": "r²SCAN+rVV10", "starting_structure": "a guess, made by putting other elements into another crystal's structure, with its cell estimated from like compounds, by learned potentials and a fit to DFT's volumes"}, "ground_state": {"method": "r²SCAN+rVV10", "program": "dft", "energy_above_hull_meV_per_atom": 4, "band_gap_eV": 0.74, "band_gap_with_spin_orbit_eV": 0.62, "magnetic_order": "none"}, "run_times": {"this_property": ["HSE06 single point with band energies, 2 runs (9 atoms): 23 s (80 k-points, bands at 7 k-points) and 35 s (25 k-points, bands at 5 k-points) on 16 vCPUs.", "HSE06+SOC single point with band energies (9 atoms, 25 k-points, bands at 5 k-points): 5.2 min on 32 vCPUs (Intel Xeon).", "Together these used 3.0 vCPU-hours."]}}